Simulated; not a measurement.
{"material": "Pnma SrCO₃(001) on F-43m SiC(111)B", "family": "junctions of semiconductors and insulators", "design": {"substrate": "SiC", "film": "SrCO3", "fit": 1}, "method": "One abrupt interface between two stoichiometric slabs in vacuum, at 0 K, with the film strained to the substrate. Indices are on the axes of each space group's standard setting. Each crystal was relaxed beforehand in r²SCAN+rVV10 in VASP. The learned potential PET-MAD ranked its faces and endings, and with D3 chose the arrangement, and but for magnetic metals and some other magnets set the film's thinning and inner displacements and each slab's far face, which DFT holds as they are. r²SCAN+rVV10 in our DFT code (PAW, 480 eV, dipole correction) relaxed up to 6 Å on each side of the interface, and the same atoms of each slab alone, for up to three pairs of endings. The values are those of the pair with the highest work of separation less the cost of its two cuts, which is the potential's less what the bare slabs gain in DFT. Band edges are those of the unstrained bulk crystals in HSE06, plus any spin–orbit shift from r²SCAN in VASP, lined up by the atoms' potentials in each slab's middle, and followed to the interface along any field there.", "check_against_measurements": {"summary": "The valence offsets were compared with published measurements on 103 pairs, whatever face was measured, and the conduction offsets on 40, many of them derived from measured gaps. They were 0.91 and 0.93 eV off (root mean square). Half of the valence offsets were within 0.38 eV, but 19 missed by over 1 eV, and the worst by 3.9 eV. Sorted afterwards, those with a face that is said to be made neutral by a partly filled plane, or with a warning of a field, did no better than predicting no change, and those with a gap of over 6 eV were about 1.2 eV off. The work and the dipole are unchecked. About a fifth of the library was added after this comparison: most of its magnets, ordered alloys and semimetals, every crystal of over 24 atoms, and those with Pr, Nd or a noble gas.", "properties": {"valence offset": {"bar": "missed, with a mean error in a change of 0.92 eV, against a bar of 0.35 and 1.76 for predicting no change", "least_change_taken_as_resolved": "0.95 eV"}, "conduction offset": {"bar": "missed, with a mean error in a change of 0.70 eV, against a bar of 0.35 and 1.42 for predicting no change", "least_change_taken_as_resolved": "0.95 eV"}}}, "known_limit": "Our DFT code often warns that a k-mesh, which is shifted off Γ, lacks the crystal's symmetry. For 107 bulk crystals with that warning, the HSE06 gaps were within 0.1 eV of VASP's. Its effect on the slabs is untested.", "warnings": ["Nothing tests how far the two crystals would react in time, or whether this interface could be grown. Other faces, endings or oxygen contents can give very different values."], "caution": "Some of these results are doubtful; see the notes after them.", "substrate": {"formula": "SiC", "space_group": "F-43m", "lattice_lengths_A": [4.35, 4.35, 4.35], "face": "(111)B", "cells_in_the_ending": 4, "outer_planes_before_relaxing": "Si, C₄ at 1.9 Å, Si₄ at 2.5 Å", "on_the_relaxed_bare_face": "each element's outermost atom lies at a depth of 0.0 Å for Si and 0.8 Å for C", "hse06_gap_eV": 2.22, "r2scan_rvv10_gap_without_spin_orbit_coupling_eV": 1.68, "spin_orbit_coupling_included": false, "bare_ionisation_energy_eV": 5.98, "bare_electron_affinity_eV": 3.75}, "film": {"formula": "SrCO3", "space_group": "Pnma", "lattice_lengths_A": [5.914, 5.107, 8.407], "face": "(001)", "cells_in_the_ending": 1, "outer_planes_before_relaxing": "SrO, O₂ at 0.8 Å, C₂ at 1.4 Å, O₂ at 2.0 Å", "on_the_relaxed_bare_face": "each element's outermost atom lies at a depth of 0.0 Å for O, 0.4 Å for Sr and 1.2 Å for C", "note": "The lattice lengths are the unstrained crystal's, and the bare levels the strained film's.", "hse06_gap_eV": 6.4, "r2scan_rvv10_gap_without_spin_orbit_coupling_eV": 5.05, "spin_orbit_coupling_included": true, "bare_ionisation_energy_eV": 6.2, "bare_electron_affinity_eV": -0.2}, "fit": "2 cells of SrCO₃(001) on 8 of SiC(111)B, with [100] along [10-1], in 65.6 Å² and 244 atoms; the film is strained by +4.3% and +4.0% in the plane and −3.6% along its normal", "values": {"valence_offset_eV": -3.45, "conduction_offset_eV": 0.73, "work_of_separation_J_per_m2": 1.48, "shortest_distance_across_A": 1.76, "interface_dipole_eV": -3.23, "alignment": "straddling (type I), with the lower conduction edge in SiC and the higher valence edge in SiC"}, "standard_errors": {}, "definitions": {"valence_offset_eV": "The film's valence edge less the substrate's.", "conduction_offset_eV": "The film's conduction edge less the substrate's.", "work_of_separation_J_per_m2": "The energy to part the interface into two relaxed slabs, with the film still strained.", "shortest_distance_across_A": "The shortest distance between an atom of the substrate and one of the film.", "interface_dipole_eV": "How far joining raises the film's levels against the substrate's, from where a common vacuum level puts them."}, "search": ["the learned potential PET-MAD, with D3's dispersion, relaxed 32 placings of 2 pairs of endings, and has a work of separation of 1.66 J/m² for this one", "SiC(111)B is made neutral by a partly filled outer plane, and ends, before relaxing and in 4 cells of its face, in Si, C₄ at 1.9 Å, Si₄ at 2.5 Å", "SrCO₃ ends, before relaxing and in one cell of its face, in SrO, O₂ at 0.8 Å, C₂ at 1.4 Å, O₂ at 2.0 Å"], "other_endings": ["in the same DFT with SiC ending in C₃, Si₄ at 0.6 Å, C₄ at 2.5 Å, which ranks 1.13 J/m² behind: valence offset −0.04 eV, conduction offset +4.14 eV, dipole −1.51 eV and work of separation 0.53 J/m², with a bare ionisation energy of 7.67 eV for SiC and O–C nearest across (its joined cell's furthest atom, of Si, moved 0.38 Å; less sure, for a field in a slab, next to no gap in the joined cell and states deep in a bare slab's gap)"], "bonding": "shortest distance across 1.76 Å (O–Si, the film's atom first); contacts within 1.17 times their covalent radii and 0.7 Å of both atoms' shortest: O–Si 3.1 per nm² at 1.76 Å, Sr–C 3.1 per nm² at 2.64 Å, Sr–Si 3.1 per nm² at 3.29 Å", "structure": {"cell_A": [[6.152, 0.0, 0.0], [0.0, 10.656, 0.0], [0.0, 0.0, 56.0]], "symbols": "Si Si Si C C C C Si Si Si Si C C C C Si Si Si Si C C C C Si Si Si Si C C C C Si Si Si Si C C C C Si Si Si Si C C C C Si Si Si Si C C C C Si Si Si Si C C C C Si Si Si Si C C C C Si Si Si Si C C C C Si Si Si Si C C C C Si Si Si Si C C C C Si Si Si Si C C C C Si Si Si Si C C C C Si Si Si Si C C C C Si Si Si Si C C C C Si Si Si Si C C C C Si Si Si Si C C C C Si Sr O O O C C O O O Sr Sr O O O C C O O O Sr Sr O O O C C O O O Sr Sr O O O C C O O O Sr Sr O O O C C O O O Sr Sr O O O C C O O O Sr Sr O O O C C O O O Sr Sr O O O C C O O O Sr Sr O O O C C O O O Sr Sr O O O C C O O O Sr", "substrate_atoms": 144, "positions_from_the_learned_potential_A": [[4.65, 2.64, 7.07], [0.0, 0.04, 7.07], [1.5, 2.64, 7.07], [1.52, 0.9, 7.36], [0.0, 3.52, 7.36], [4.64, 0.9, 7.36], [3.08, 3.55, 7.31], [0.0, 3.56, 9.24], [1.55, 0.88, 9.24], [3.08, 3.55, 9.32], [4.61, 0.88, 9.24], [3.08, 1.77, 9.87], [1.54, 4.44, 9.87], [0.0, 1.78, 9.89], [4.62, 4.44, 9.87], [1.54, 4.44, 11.77], [3.08, 1.78, 11.77], [4.61, 4.44, 11.77], [0.0, 1.78, 11.77], [4.61, 2.66, 12.4], [6.15, 0.0, 12.4], [1.54, 2.66, 12.4], [3.08, 0.0, 12.4], [0.0, -0.0, 14.28], [4.61, 2.66, 14.28], [3.08, -0.0, 14.28], [1.54, 2.66, 14.28], [0.0, 3.55, 14.91], [1.54, 0.89, 14.91], [3.08, 3.55, 14.91], [4.61, 0.89, 14.91], [1.54, 0.89, 16.79], [0.0, 3.55, 16.79], [4.61, 0.89, 16.79], [3.08, 3.55, 16.79], [1.54, 4.44, 17.42], [3.08, 1.78, 17.42], [4.61, 4.44, 17.42], [0.0, 1.78, 17.42], [3.08, 1.78, 19.31], [1.54, 4.44, 19.31], [0.0, 1.78, 19.31], [4.61, 4.44, 19.31], [0.0, -0.0, 19.93], [4.61, 2.66, 19.93], [3.08, -0.0, 19.93], [1.54, 2.66, 19.93], [4.61, 2.66, 21.82], [3.08, 5.33, 21.82], [1.54, 2.66, 21.82], [0.0, 5.33, 21.82], [1.54, 0.89, 22.45], [0.0, 3.55, 22.45], [4.61, 0.89, 22.45], [3.08, 3.55, 22.45], [0.0, 3.54, 24.33], [1.56, 0.89, 24.34], [3.07, 3.55, 24.32], [4.59, 0.9, 24.34], [3.07, 1.81, 25.02], [1.54, 4.44, 24.92], [0.0, 1.74, 24.95], [4.61, 4.44, 24.91], [1.62, 4.49, 26.79], [3.07, 1.82, 27.02], [4.54, 4.47, 26.77], [0.0, 1.67, 26.84], [4.73, 2.71, 27.51], [3.08, 5.36, 27.44], [1.43, 2.73, 27.5], [6.14, 5.2, 27.46], [0.01, 3.57, 28.44], [1.58, 7.97, 7.07], [3.08, 5.37, 7.07], [4.58, 7.96, 7.07], [4.59, 6.23, 7.36], [3.08, 8.85, 7.36], [1.57, 6.23, 7.36], [6.15, 8.88, 7.31], [3.08, 8.89, 9.24], [4.62, 6.21, 9.24], [0.0, 8.88, 9.32], [1.53, 6.21, 9.24], [0.0, 7.1, 9.87], [4.61, 9.77, 9.87], [3.08, 7.1, 9.89], [1.54, 9.77, 9.87], [4.61, 9.77, 11.77], [0.0, 7.1, 11.77], [1.54, 9.77, 11.77], [3.08, 7.1, 11.77], [1.54, 7.99, 12.4], [3.08, 5.33, 12.4], [4.61, 7.99, 12.4], [0.0, 5.33, 12.4], [3.08, 5.33, 14.28], [1.54, 7.99, 14.28], [0.0, 5.33, 14.28], [4.61, 7.99, 14.28], [3.08, 8.88, 14.91], [4.61, 6.22, 14.91], [6.15, 8.88, 14.91], [1.54, 6.22, 14.91], [4.61, 6.22, 16.79], [3.08, 8.88, 16.79], [1.54, 6.22, 16.79], [6.15, 8.88, 16.79], [4.61, 9.77, 17.42], [0.0, 7.1, 17.42], [1.54, 9.77, 17.42], [3.08, 7.1, 17.42], [6.15, 7.1, 19.31], [4.61, 9.77, 19.31], [3.08, 7.1, 19.31], [1.54, 9.77, 19.31], [3.08, 5.33, 19.93], [1.54, 7.99, 19.93], [0.0, 5.33, 19.93], [4.61, 7.99, 19.93], [1.54, 7.99, 21.82], [0.0, 10.66, 21.82], [4.61, 7.99, 21.82], [3.08, 10.66, 21.82], [4.61, 6.22, 22.45], [3.08, 8.88, 22.45], [1.54, 6.22, 22.45], [6.15, 8.88, 22.45], [3.07, 8.87, 24.32], [4.59, 6.22, 24.34], [0.0, 8.87, 24.33], [1.56, 6.22, 24.34], [0.0, 7.07, 24.95], [4.61, 9.76, 24.91], [3.07, 7.14, 25.02], [1.54, 9.77, 24.92], [4.54, 9.8, 26.77], [0.0, 6.99, 26.84], [1.62, 9.82, 26.79], [3.07, 7.15, 27.02], [1.43, 8.05, 27.5], [6.14, 10.53, 27.46], [4.73, 8.04, 27.51], [3.08, 0.04, 27.44], [0.01, 8.9, 28.44], [1.03, 5.77, 48.52], [0.11, 8.47, 48.93], [2.84, 9.57, 47.94], [2.84, 7.32, 47.99], [6.02, 8.45, 47.69], [2.88, 8.43, 47.34], [5.94, 9.56, 47.0], [5.93, 7.33, 47.03], [3.0, 8.41, 46.06], [4.0, 5.8, 46.16], [0.78, 8.43, 44.78], [1.78, 5.75, 44.88], [4.77, 4.66, 44.01], [5.12, 6.85, 43.98], [1.87, 5.75, 43.6], [4.94, 5.75, 43.34], [1.68, 4.66, 42.93], [2.05, 6.86, 42.95], [4.87, 5.75, 42.06], [3.87, 8.42, 42.15], [0.91, 5.76, 40.74], [6.06, 8.43, 40.83], [3.1, 9.52, 39.96], [2.73, 7.32, 39.93], [5.99, 8.43, 39.55], [2.92, 8.43, 39.29], [0.03, 9.52, 38.88], [5.8, 7.32, 38.9], [2.98, 8.44, 38.01], [3.99, 5.76, 38.1], [0.79, 8.41, 36.69], [1.8, 5.74, 36.78], [4.77, 4.66, 35.91], [5.12, 6.85, 35.88], [1.87, 5.75, 35.5], [4.94, 5.75, 35.23], [1.68, 4.66, 34.83], [2.05, 6.86, 34.85], [4.9, 5.74, 33.95], [3.85, 8.44, 34.08], [0.96, 5.74, 32.7], [5.88, 8.67, 32.27], [2.8, 9.58, 31.9], [2.76, 7.34, 31.92], [5.95, 8.24, 31.09], [2.92, 8.45, 31.26], [6.09, 9.19, 30.13], [5.93, 7.03, 30.76], [3.27, 8.43, 30.05], [3.84, 5.78, 29.98], [1.03, 0.44, 48.52], [0.11, 3.15, 48.93], [2.84, 4.25, 47.94], [2.84, 1.99, 47.99], [6.02, 3.13, 47.69], [2.88, 3.11, 47.34], [5.94, 4.23, 47.0], [5.93, 2.0, 47.03], [3.0, 3.08, 46.06], [4.0, 0.47, 46.16], [0.78, 3.11, 44.78], [1.78, 0.42, 44.88], [4.77, 9.99, 44.01], [5.12, 1.52, 43.98], [1.87, 0.43, 43.6], [4.94, 0.42, 43.34], [1.68, 9.99, 42.93], [2.05, 1.53, 42.95], [4.87, 0.42, 42.06], [3.87, 3.09, 42.15], [0.91, 0.43, 40.74], [6.06, 3.11, 40.83], [3.1, 4.19, 39.96], [2.73, 1.99, 39.93], [5.99, 3.1, 39.55], [2.92, 3.1, 39.29], [0.03, 4.2, 38.88], [5.8, 1.99, 38.9], [2.98, 3.11, 38.01], [3.99, 0.43, 38.1], [0.79, 3.09, 36.69], [1.8, 0.42, 36.78], [4.77, 9.99, 35.91], [5.12, 1.52, 35.88], [1.87, 0.43, 35.5], [4.94, 0.42, 35.23], [1.68, 9.99, 34.83], [2.05, 1.53, 34.85], [4.9, 0.41, 33.95], [3.85, 3.11, 34.08], [0.96, 0.42, 32.7], [5.88, 3.34, 32.27], [2.8, 4.25, 31.9], [2.76, 2.01, 31.92], [5.95, 2.91, 31.09], [2.92, 3.12, 31.26], [6.09, 3.86, 30.13], [5.93, 1.7, 30.76], [3.27, 3.11, 30.06], [3.84, 0.45, 29.98]], "relaxed_positions_A": [[4.65, 2.64, 7.07], [0.0, 0.04, 7.07], [1.5, 2.64, 7.07], [1.52, 0.9, 7.36], [0.0, 3.52, 7.36], [4.64, 0.9, 7.36], [3.08, 3.55, 7.31], [0.0, 3.56, 9.24], [1.55, 0.88, 9.24], [3.08, 3.55, 9.32], [4.61, 0.88, 9.24], [3.08, 1.77, 9.87], [1.54, 4.44, 9.87], [0.0, 1.78, 9.89], [4.62, 4.44, 9.87], [1.54, 4.44, 11.77], [3.08, 1.78, 11.77], [4.61, 4.44, 11.77], [0.0, 1.78, 11.77], [4.61, 2.66, 12.4], [6.15, 0.0, 12.4], [1.54, 2.66, 12.4], [3.08, 0.0, 12.4], [0.0, 0.0, 14.28], [4.61, 2.66, 14.28], [3.08, 0.0, 14.28], [1.54, 2.66, 14.28], [0.0, 3.55, 14.91], [1.54, 0.89, 14.91], [3.08, 3.55, 14.91], [4.61, 0.89, 14.91], [1.54, 0.89, 16.79], [0.0, 3.55, 16.79], [4.61, 0.89, 16.79], [3.08, 3.55, 16.79], [1.54, 4.44, 17.42], [3.08, 1.78, 17.42], [4.61, 4.44, 17.42], [0.0, 1.78, 17.42], [3.08, 1.78, 19.31], [1.54, 4.44, 19.31], [0.0, 1.78, 19.31], [4.61, 4.44, 19.31], [0.0, 0.0, 19.93], [4.61, 2.66, 19.93], [3.08, 0.0, 19.93], [1.54, 2.66, 19.93], [4.61, 2.66, 21.82], [3.08, 5.33, 21.82], [1.54, 2.66, 21.82], [0.0, 5.33, 21.82], [1.54, 0.89, 22.45], [0.0, 3.55, 22.45], [4.61, 0.89, 22.45], [3.08, 3.55, 22.45], [0.0, 3.54, 24.33], [1.55, 0.89, 24.34], [3.07, 3.55, 24.32], [4.6, 0.89, 24.34], [3.07, 1.81, 25.03], [1.54, 4.44, 24.93], [0.0, 1.74, 24.96], [4.61, 4.43, 24.92], [1.62, 4.48, 26.79], [3.07, 1.8, 27.0], [4.54, 4.47, 26.77], [0.0, 1.66, 26.84], [4.73, 2.7, 27.53], [3.08, 5.35, 27.45], [1.44, 2.71, 27.52], [6.14, 5.2, 27.49], [0.02, 3.56, 28.43], [1.58, 7.97, 7.07], [3.08, 5.37, 7.07], [4.58, 7.96, 7.07], [4.59, 6.23, 7.36], [3.08, 8.85, 7.36], [1.57, 6.23, 7.36], [6.15, 8.88, 7.31], [3.08, 8.89, 9.24], [4.62, 6.21, 9.24], [0.0, 8.88, 9.32], [1.53, 6.21, 9.24], [0.0, 7.1, 9.87], [4.61, 9.77, 9.87], [3.08, 7.1, 9.89], [1.54, 9.77, 9.87], [4.61, 9.77, 11.77], [0.0, 7.1, 11.77], [1.54, 9.77, 11.77], [3.08, 7.1, 11.77], [1.54, 7.99, 12.4], [3.08, 5.33, 12.4], [4.61, 7.99, 12.4], [0.0, 5.33, 12.4], [3.08, 5.33, 14.28], [1.54, 7.99, 14.28], [0.0, 5.33, 14.28], [4.61, 7.99, 14.28], [3.08, 8.88, 14.91], [4.61, 6.22, 14.91], [6.15, 8.88, 14.91], [1.54, 6.22, 14.91], [4.61, 6.22, 16.79], [3.08, 8.88, 16.79], [1.54, 6.22, 16.79], [6.15, 8.88, 16.79], [4.61, 9.77, 17.42], [0.0, 7.1, 17.42], [1.54, 9.77, 17.42], [3.08, 7.1, 17.42], [6.15, 7.1, 19.31], [4.61, 9.77, 19.31], [3.08, 7.1, 19.31], [1.54, 9.77, 19.31], [3.08, 5.33, 19.93], [1.54, 7.99, 19.93], [0.0, 5.33, 19.93], [4.61, 7.99, 19.93], [1.54, 7.99, 21.82], [0.0, 10.66, 21.82], [4.61, 7.99, 21.82], [3.08, 10.66, 21.82], [4.61, 6.22, 22.45], [3.08, 8.88, 22.45], [1.54, 6.22, 22.45], [6.15, 8.88, 22.45], [3.07, 8.88, 24.32], [4.6, 6.22, 24.34], [0.0, 8.87, 24.33], [1.55, 6.22, 24.34], [0.0, 7.07, 24.96], [4.61, 9.76, 24.92], [3.07, 7.14, 25.03], [1.54, 9.77, 24.93], [4.54, 9.79, 26.77], [0.0, 6.99, 26.84], [1.62, 9.81, 26.79], [3.07, 7.13, 27.0], [1.44, 8.04, 27.52], [6.14, 10.53, 27.49], [4.73, 8.03, 27.53], [3.08, 0.02, 27.45], [0.02, 8.89, 28.43], [1.05, 5.81, 48.54], [0.12, 8.51, 48.94], [2.86, 9.61, 47.96], [2.85, 7.36, 48.0], [6.03, 8.49, 47.71], [2.9, 8.47, 47.35], [5.95, 9.6, 47.02], [5.95, 7.37, 47.05], [3.02, 8.45, 46.07], [4.01, 5.84, 46.18], [0.79, 8.47, 44.8], [1.8, 5.79, 44.9], [4.78, 4.7, 44.03], [5.14, 6.89, 44.0], [1.88, 5.79, 43.62], [4.96, 5.79, 43.35], [1.7, 4.7, 42.94], [2.06, 6.9, 42.97], [4.89, 5.79, 42.07], [3.88, 8.46, 42.16], [0.93, 5.8, 40.76], [6.08, 8.47, 40.85], [3.11, 9.56, 39.98], [2.75, 7.36, 39.95], [6.01, 8.47, 39.57], [2.93, 8.47, 39.3], [0.05, 9.56, 38.89], [5.82, 7.36, 38.92], [3.0, 8.48, 38.02], [4.01, 5.8, 38.11], [0.81, 8.45, 36.7], [1.81, 5.78, 36.8], [4.78, 4.7, 35.93], [5.14, 6.89, 35.9], [1.88, 5.79, 35.52], [4.96, 5.79, 35.25], [1.7, 4.7, 34.84], [2.06, 6.9, 34.87], [4.91, 5.78, 33.97], [3.88, 8.48, 34.01], [0.96, 5.76, 32.65], [5.89, 8.71, 32.31], [2.82, 9.62, 31.93], [2.76, 7.38, 31.94], [5.97, 8.28, 31.12], [2.94, 8.49, 31.28], [6.13, 9.21, 30.16], [5.93, 7.06, 30.8], [3.31, 8.48, 30.08], [3.87, 5.84, 29.92], [1.05, 0.48, 48.54], [0.12, 3.19, 48.94], [2.86, 4.29, 47.96], [2.85, 2.03, 48.0], [6.03, 3.17, 47.71], [2.9, 3.15, 47.35], [5.95, 4.27, 47.02], [5.95, 2.04, 47.05], [3.02, 3.12, 46.07], [4.01, 0.51, 46.18], [0.79, 3.15, 44.8], [1.8, 0.46, 44.9], [4.78, 10.03, 44.03], [5.14, 1.56, 44.0], [1.88, 0.47, 43.62], [4.96, 0.46, 43.35], [1.7, 10.03, 42.94], [2.06, 1.57, 42.97], [4.89, 0.46, 42.07], [3.88, 3.13, 42.16], [0.93, 0.47, 40.76], [6.08, 3.15, 40.85], [3.11, 4.23, 39.98], [2.75, 2.03, 39.95], [6.01, 3.14, 39.57], [2.93, 3.14, 39.3], [0.05, 4.24, 38.89], [5.82, 2.03, 38.92], [3.0, 3.15, 38.02], [4.01, 0.47, 38.11], [0.81, 3.13, 36.7], [1.81, 0.46, 36.8], [4.78, 10.03, 35.93], [5.14, 1.56, 35.9], [1.88, 0.47, 35.52], [4.96, 0.46, 35.25], [1.7, 10.03, 34.84], [2.06, 1.57, 34.87], [4.91, 0.45, 33.97], [3.88, 3.15, 34.01], [0.96, 0.43, 32.65], [5.89, 3.39, 32.31], [2.82, 4.3, 31.93], [2.76, 2.05, 31.94], [5.97, 2.95, 31.12], [2.94, 3.17, 31.28], [6.13, 3.88, 30.16], [5.93, 1.73, 30.8], [3.31, 3.15, 30.08], [3.87, 0.51, 29.92]], "largest_force_eV_per_A": 0.049}, "notes_on_the_results": {"warnings": ["Alone, the slab of SiC carries a field, by which its bare levels were moved 0.22 eV.", "Alone, the slab of SiC has states deep in its gap, as a face that isn't fully reconstructed does. Its bare levels, the dipole and the work may therefore be far from a real surface's, and so may the line-up where the crystals hardly bond.", "In the slab of SrCO₃, the elements' potentials have shifted from the bulk's by amounts that differ by 0.32 eV, and their mean places its edges.", "The joined cell has rearranged, moving an atom of Si in SiC by 2.0 Å, and another search could end elsewhere.", "Alone, the slab of SiC has rearranged, moving an atom of Si by 2.1 Å, much as in the joined cell. Its bare levels are that slab's, and the work is measured against it."]}, "run_times": ["structure search with the learned potential PET-MAD and D3 (244 atoms): 970 s on 16 vCPUs (AMD EPYC).", "r²SCAN+rVV10 potentials and edges of a bulk crystal in our DFT code, 2 runs (2 to 20 atoms): 6 to 7 s each on 16 vCPUs (AMD EPYC, Intel Xeon).", "HSE06 band edges of a bulk crystal in our DFT code, 2 runs (2 to 20 atoms): 8 to 9 s each on 16 vCPUs (AMD EPYC, Intel Xeon).", "r²SCAN+rVV10 relaxation of a slab in our DFT code (244 atoms): 1,953 s on 16 vCPUs (AMD EPYC).", "r²SCAN+rVV10 single point of a slab in our DFT code, 5 runs (100 to 244 atoms): 47 to 243 s each on 16 vCPUs (AMD EPYC, Intel Xeon).", "r²SCAN+rVV10 relaxation of a slab in our DFT code, 4 runs (100 to 244 atoms): 194 to 1,050 s each on 16 vCPUs (AMD EPYC, Intel Xeon)."]}